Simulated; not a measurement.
{"formula": "Zr5Co2In4", "space_group": "Pbam", "property": "orbital make-up of the electronic states", "method": {"name": "r²SCAN, with Löwdin's projections of the states", "program": "our DFT code", "known_error": "In our tests on 61 crystals, our DFT code and VASP agreed within 0.05 eV on a centre and 1 point on a share nine times in ten, but another choice of orbitals often changes a share by 10 to 60% of itself, and typically moves a centre by 0.1 eV, or by 0.3 for an early metal's d and 0.7 for a metal's p."}, "notes": ["Our DFT code projects the states on free atoms' orbitals, made orthogonal by Löwdin's method, and our own script averages over energy, so counts and shares are approximate.", "A shell's centre is the mean energy of the middle 80% of its filled states, over all its element's atoms, and its marks are the means around their 10% and 90% points. Its count includes its share of the bonds, so a formally empty shell has one too.", "Energies are from the Fermi level, and states are counted down to −12 eV, or −17 for Zr 4d, In 5s and In 5p. A shell may have gaps between its marks, so its centre is a mean and needn't be a level. Weight in a distant band can pull a mark far out, and the centre too.", "Densities of states are of both spins, and are converged to about 5%, except beside narrow peaks and in dips. Those at the Fermi level are averaged over about 0.1 eV, so beside a steep edge they take in its tail.", "The rest of the states lies in shells that aren't named, such as most elements' outer s, or in no orbital, as between the atoms. Most metals' empty p shells aren't projected on, so their neighbours' counts and shares take in part of that weight.", "These states are calculated without spin–orbit coupling, which would split In 5p.", "The remaining notes are on the crystal's structure and ground state.", "r²SCAN can give a metal moments that are too large, or that the real one lacks, and can choose the wrong order."], "values": {"filled_shells": {"Zr 4d": {"electrons_per_atom": 3.1, "centre_eV": -2.01, "lower_mark_eV": -4.8, "upper_mark_eV": -0.4}, "Co 3d": {"electrons_per_atom": 7.8, "centre_eV": -2.26, "lower_mark_eV": -3.4, "upper_mark_eV": -1.1}, "In 5s": {"electrons_per_atom": 1.1, "centre_eV": -6.36, "lower_mark_eV": -8.2, "upper_mark_eV": -3.3}, "In 5p": {"electrons_per_atom": 2.3, "centre_eV": -2.82, "lower_mark_eV": -6.1, "upper_mark_eV": -0.9}}, "states_at_the_fermi_level_per_eV_per_atom": 0.31, "mean_states_per_eV_per_atom_in_ranges_from_the_fermi_level": {"−1.5 to 0 eV": 0.74, "−0.3 to 0 eV": 0.43, "0 to 0.3 eV": 0.42, "0 to 1.5 eV": 0.76}, "shares_at_the_fermi_level_percent": {"Zr 4d": 64, "Co 3d": 14, "In 5p": 13, "In 5s": 1, "the rest": 8}, "states_at_the_fermi_level_per_eV_per_atom_of_its_element": {"Zr 4d": 0.44, "Co 3d": 0.25, "In 5s": 0.012, "In 5p": 0.11}}, "structure": {"cell": {"a": 7.537, "b": 17.292, "c": 3.336}, "sites": [["Zr", "2a", 0, 0, 0], ["Zr", "4g", 0.1386, 0.4163, 0], ["Zr", "4g", 0.2362, 0.722, 0], ["Co", "4h", 0.0508, 0.3053, 0.5], ["In", "4h", 0.0577, 0.8481, 0.5], ["In", "4h", 0.1952, 0.5679, 0.5]], "relaxed_in": "r²SCAN", "starting_structure": "a guess, made by putting other elements into another crystal's structure, and relaxing or resizing it with learned potentials"}, "ground_state": {"method": "r²SCAN", "program": "our DFT code", "energy_above_hull_meV_per_atom": 0, "magnetic_order": "antiferromagnetic"}, "notes_on_the_results": {"notes": ["Within 1.5 eV of the Fermi level the density of states, per eV and atom and averaged over about 0.1 eV, is highest (1.15) at the upper end of that range. Within 1.5 eV of the Fermi level it is lowest (0.31) at the Fermi level."]}, "run_times": {"this_property": ["Our DFT code, r²SCAN single point with density of states (22 atoms, 165 k-points, 720-point k-mesh for the density of states, spin-polarised): 12 min on 16 vCPUs (Intel Xeon)."]}}